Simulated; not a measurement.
{"formula": "Ag2P2O7", "space_group": "C2/c", "property": "a calculation that gave no result", "of": {"calculation": "magnetocrystalline anisotropy", "settings": {"functional": "r2SCAN", "self-consistent": false}}, "method": {"name": "magnetocrystalline anisotropy, for the crystal as relaxed in r²SCAN", "program": "dft"}, "notes": ["The remaining notes are on the crystal's structure and ground state.", "r²SCAN can choose the wrong magnetic order, or give one to a crystal that really has none."], "caution": "The crystal's structure or ground state is in some doubt; see the notes after the results.", "structure": {"cell": {"a": 13.695, "b": 5.066, "c": 8.607, "beta": 97.22}, "sites": [["Ag", "4a", 0, 0, 0], ["Ag", "4c", 0.25, 0.25, 0], ["P", "8f", 0.1069, 0.3888, 0.2622], ["O", "4e", 0, 0.5317, 0.25], ["O", "8f", 0.1101, 0.2701, 0.0963], ["O", "8f", 0.1117, 0.1819, 0.3896], ["O", "8f", 0.1829, 0.3958, 0.7847]], "relaxed_in": "r²SCAN", "starting_structure": "a guess, made by putting other elements into another crystal's structure, and relaxing or resizing it with learned potentials"}, "ground_state": {"method": "r²SCAN", "program": "dft", "energy_above_hull_meV_per_atom": 0, "magnetic_order": "ferrimagnetic"}, "notes_on_the_results": {"notes": ["The anisotropy is not settled, since second variation couldn't be solved, and self-consistent runs alone aren't made for an order of so low a symmetry. The finest k-mesh has 64 points, with a smearing of 0.05 eV.", "The remaining notes are on the crystal's structure and ground state.", "Its opposed Ag moments are equal, as in an antiferromagnet, and it counts as ferrimagnetic only because no symmetry relates their sites.", "Without a U, the gap in r²SCAN of a compound with moments on an open d shell can be several times too narrow."]}, "run_times": {"this_calculation": ["r²SCAN single point with force-theorem magnetic anisotropy, stopped by an error (22 atoms, 64 k-points, spin-polarised): 37 s on 16 vCPUs (AMD EPYC).", "r²SCAN single point (22 atoms, 64 k-points, spin-polarised): 21 s on 16 vCPUs (AMD EPYC).", "pymatgen, Ewald sums of magnetic dipoles: 2 s on 4 vCPUs (AMD EPYC).", "Together these used 16 vCPU-minutes."]}}